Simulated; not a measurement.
{"formula": "Ba3MgIrO6", "space_group": "R-3c", "property": "magnetic ordering temperature, exchange couplings and magnons", "method": {"name": "r²SCAN fit to collinear orders' energies, with a classical Monte Carlo", "program": "The DFT code and UppASD 6.0.2", "known_error": "On insulators in our tests, it came within a quarter of the measured ordering temperature for 8 of 17, and was mostly too high."}, "notes": ["These values belong to the calculated collinear order, which may well not be the real one, and another order would have others.", "The couplings are from the energies of collinear orders, with the relaxed crystal held. 10 runs were made, in cells of up to 44 atoms. The k-meshes have 27 to 54 points. The order's distortion, which is averaged out of the structure, is left out of these runs too. It lowers the calculated order, so the model can understate that order's stability and its ordering temperature.", "The Curie–Weiss temperature is much rougher than an ordering temperature, and can have the wrong sign where couplings compete.", "With the same couplings, quantum spins S would have mean-field and Curie–Weiss temperatures (S + 1)/S times as large as these classical ones.", "The values leave out spin–orbit coupling.", "The remaining notes are on the crystal's structure and ground state.", "The ground state's two gaps alone don't show whether spin–orbit coupling has inverted the bands.", "The magnetic orders were compared without spin–orbit coupling, which is strong on Ir, and can change which is lowest.", "r²SCAN can choose the wrong magnetic order, or give one to a crystal that really has none."], "caution": "Some of these results are doubtful; see the notes after them.", "structure": {"cell": {"a": 10.167, "c": 11.336}, "sites": [["Ba", "18e", 0.3632, 0, 0.25], ["Mg", "6a", 0, 0, 0.25], ["Ir", "6b", 0, 0, 0], ["O", "36f", 0.0172, 0.1615, 0.3845]], "relaxed_in": "r²SCAN", "starting_structure": "a guess, made by putting other elements into another crystal's structure, and relaxing or resizing it with learned potentials"}, "values": {"curie_temperature_K": null}, "ground_state": {"method": "r²SCAN", "program": "dft", "energy_above_hull_meV_per_atom": 0, "magnetic_order": "ferromagnetic"}, "notes_on_the_results": {"notes": ["The fit is too poor for any of the figures below to be given as a value. Such a misfit comes from couplings of more than two spins, from orbitals that are filled differently in different orders, or from longer couplings than could be fitted.", "They are fitted to E = −Σ J e·e over pairs of unit vectors, so a positive J favours parallel spins. There are 3 couplings, out to 7.0 Å, which take in those of longer bonds. Of the couplings, 1 is too small to tell from none, and taken as none. The fit misses the energies by 7.3 meV per spin, where those energies span 56 meV per spin. The spins are Ir 1.0 μB, by the orders' net moments.", "The chief couplings in meV, each with the first atom's number of such neighbours: Ir–Ir +8.1 (2 at 5.67 Å), +5.0 (6 at 6.17 Å).", "All of one atom's couplings add up to: Ir +46.4 meV.", "In the model this order is stable against every small turn, so no spiral, canting or other order lies lower.", "In a classical Monte Carlo (UppASD) it orders at 137 K, against 179 K in mean field. The Curie–Weiss temperature is +179 K.", "Magnons, by UppASD's linear spin-wave theory without anisotropy: their band is 185 meV wide, and the stiffness D of ħω = Dq² is 553 meV Å², the geometric mean of three principal values that run from 520 to 630. That is an exchange stiffness A of 1.3 pJ/m.", "The remaining notes are on the crystal's structure and ground state.", "A distortion to a lower symmetry strains the crystal by up to 0.9% and shifts atoms by up to 0.05 Å, which is averaged out in the structure that is given.", "Without a U, the gap in r²SCAN of a compound with moments on an open d shell can be several times too narrow."]}, "run_times": {"this_property": ["r²SCAN single point, 9 runs (spin-polarised): from 9 s (22 atoms, 54 k-points) to 52 s (44 atoms, 36 k-points) on 16 vCPUs (AMD EPYC), summing to 4.5 min.", "r²SCAN single point (22 atoms, 54 k-points, spin-polarised): 31 s on 4 vCPUs (AMD EPYC).", "UppASD, classical Heisenberg Monte Carlo temperature scan with the model's ground state and spin waves (2 spins and 8 couplings per cell, supercells of some thousands of spins): 19 s on 16 vCPUs (AMD EPYC).", "Together these used 79 vCPU-minutes."]}}